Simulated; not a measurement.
{"property": "local vibrational modes of a defect", "host": "zinc-blende AlAs", "formula": "AlAs", "defect": "C on a site of As paired with Te on a site of As", "symbol": "C_As–Te_As", "charge": "0", "space_group_of_the_host": "F-43m", "series": ["Local modes of C on a site of As paired with another defect, in zinc-blende AlAs", "Local modes of C_As–Te_As in zinc-blende AlAs, by charge", "Local modes of C_As–Te_As(0) across hosts"], "method": "Every value is calculated by DFT, and not measured, in the plane-wave PAW program VASP 6.6.1, and is in the meta-GGA r²SCAN unless it's under another method's name. The cell has 64 sites, on the lattice of r²SCAN in our DFT code, with a shifted 2×2×2 k-mesh, a cutoff of 500 eV and the PAW files Al, As_GW, C_GW_new and Te_GW. Each run began with a rough one in PBEsol. The form and spin that it starts from were the lowest at this charge in HSE06, in a search of many sites, shapes and spins in our DFT code, on an earlier build, in which this charge is stable for some Fermi levels. That leaves out states whose carrier spreads into the host's bands. Such a search misses a lower form in about 4% of cases. r²SCAN relaxed that start, and moved the light atom (C#1) by ±0.02 Å along three axes. The other force constants began as the perfect supercell's in r²SCAN, with guessed springs for new bonds. Those that a local mode needs were then calculated, by further moves along it, until at least 95% of it lay along calculated moves. That analysis is by our own code. To compare methods, r²SCAN, the screened hybrid HSE06 and the GGAs PBEsol and RPBE were each set to relax the defect in a cell of 64 sites with one k-point, and to move it there along the highest of those modes, up to three (only the highest of a degenerate set), allowing for a small change in their shape. All keep that one lattice. Each method's own would change its values. There is no dispersion term, spin–orbit coupling, temperature or zero-point expansion of the lattice.", "lab_check": "For modes of heavier atoms, r²SCAN passed a check against 45 measured lines in semiconductors, with none in an oxide. It found no mode for one. Its harmonic values of the rest were 2.0% off on average and 9% at worst, and its changes between defects in one host were 8% off, with the right sign in 269 of the 270 that were over 3%. HSE06 was about 2% off, and PBEsol and RPBE 3 to 4% too low. Over both H and heavier atoms, 45 isotope shifts were 4.6% off. Most of the measured lines were read in abstracts, reviews and tables, and no mode in a gap of the host's bands was among them.", "known_error": "No larger cell was tried in this host. In silicon, a cell of this size with this k-mesh mostly gave wavenumbers up to 3% lower than one of 216 sites, and another structure for H beside Pt or Ag. Harder PAW files at 950 eV changed 115 defects' modes by 0.5% on average and 7% at most. Moving every atom changed three defects' by at most 0.2%. A mode near a band's edge can count as local in one cell and not in another, and one can be missed if it's weakly localised, above all in a gap, or if it lies mostly on a displaced neighbour. Under 1,000 cm⁻¹ HSE06's values, which come from its forces, are now and then rough. ", "definitions": "A local mode here lies outside the perfect crystal's phonon bands (over 1% above their top, or in a gap and 2.5% clear of them), and has at least 30% of its kinetic energy on the light atoms and their neighbours. The defect's other atoms may have modes of their own, which are given apart, and only where they were calculated and lie over 2% above the bands. The point group is that of the atoms within about 3 Å of the defect, to 0.05 Å. Modes that it makes degenerate are given as one, at their mean, since the cell's shape and its k-points can split them, and can lower the point group too. Wavenumbers are harmonic unless they're called anharmonic, and are for each element's commonest isotope. Whether a mode shows in infrared absorption or Raman scattering isn't calculated. A light atom's force constants and own wavenumbers are with every other atom held, along its three principal axes, and aren't lines of a spectrum. Its quartiles are those of the wavenumbers among which its kinetic energy along that axis is shared once all atoms move. Inside the host's bands these are rough, since they rest mostly on the perfect crystal's force constants, and are no sharp lines. A small v is a vacancy.", "notes": ["It may have further local modes, whose calculation didn't settle."], "structure_in_r²SCAN": {"shape": "One C lies on a 4-fold site of As, with 4 Al at 2.00 to 2.03 Å. One Te lies on a 4-fold site of As, with 4 Al at 2.68 to 2.77 Å. Those two atoms are 4.00 Å apart.", "point_group": "Cs", "atoms_Å": {"C#1": "0.000 0.000 0.000", "Al#2": "1.280 -1.083 1.083", "Al#3": "1.168 1.173 -1.173", "Al#4": "-1.169 -1.187 -1.160", "Al#5": "-1.169 1.160 1.187", "Te#6": "0.017 -2.825 2.825", "Al#7": "4.231 -1.437 4.251", "As#8": "-0.029 2.740 2.796", "Al#9": "1.534 -4.408 4.408", "Al#10": "-1.546 -4.396 1.326", "As#11": "-0.029 -2.796 -2.740"}, "largest_force_left_eV/Å": 0.005}, "electrons_in_r²SCAN": {"net_spin_μB": 0, "least_gap_within_one_spin_at_the_k_point_eV": 2.26, "energies_of_other_net_spins_above_it_unrelaxed_with_64_sites_and_one_k_point_eV": {"2 μB": 2.19}}, "top_of_the_host's_phonon_bands_in_r²SCAN": "404 cm⁻¹, from the force constants of a perfect cell of 216 sites. Those lack the long-range field of the longest longitudinal optical waves, which may lie higher, or in a gap. Without that field a gap among the optical bands can also close, and a mode in it then isn't listed.", "local_modes": [{"r²SCAN_wavenumber_cm⁻¹": 647, "degeneracy": 1, "lies": "60% above the host's phonon bands", "motion": "It mainly stretches Al#2–C#1.", "shares_of_its_kinetic_energy": {"C#1": 0.82, "Al#2": 0.13, "Al#4": 0.02, "Al#5": 0.02}, "moves_for_a_longest_of_1": {"C#1": "-0.83 0.40 -0.40", "Al#2": "0.19 -0.13 0.13", "Al#4": "0.08 0.03 0.06", "Al#5": "0.08 -0.06 -0.03"}, "changes_of_bonds_with_those_moves": {"C#1–Al#2": 1.23, "C#1–Al#5": -0.57, "C#1–Al#4": -0.57}, "direction_of_C#1's_move": "20° from a ⟨111⟩ direction", "isotopes_in_r²SCAN": [{"change": "¹³C in place of ¹²C at C#1", "wavenumber_cm⁻¹": 626, "shift_cm⁻¹": -20.7}], "by_method_with_64_sites_and_one_k_point_cm⁻¹": {"r²SCAN": 639, "HSE06": 645, "PBEsol": 634, "RPBE": 639}, "methods'_range_as_%_of_their_mean": 1.8}, {"r²SCAN_wavenumber_cm⁻¹": 612, "degeneracy": 1, "lies": "52% above the host's phonon bands", "shares_of_its_kinetic_energy": {"C#1": 0.83, "Al#4": 0.08, "Al#5": 0.07}, "moves_for_a_longest_of_1": {"C#1": "0.01 0.72 0.70", "Al#2": "0.00 -0.04 -0.04", "Al#3": "0.00 -0.04 -0.03", "Al#4": "-0.09 -0.13 -0.13", "Al#5": "0.09 -0.13 -0.13"}, "changes_of_bonds_with_those_moves": {"C#1–Al#5": -1.01, "C#1–Al#4": 1.03}, "direction_of_C#1's_move": "1° from a ⟨110⟩ direction", "isotopes_in_r²SCAN": [{"change": "¹³C in place of ¹²C at C#1", "wavenumber_cm⁻¹": 592, "shift_cm⁻¹": -19.8}], "by_method_with_64_sites_and_one_k_point_cm⁻¹": {"r²SCAN": 619, "HSE06": 625, "PBEsol": 618, "RPBE": 625}, "methods'_range_as_%_of_their_mean": 1.1}, {"r²SCAN_wavenumber_cm⁻¹": 607, "degeneracy": 1, "lies": "50% above the host's phonon bands", "motion": "It mainly stretches Al#3–C#1.", "shares_of_its_kinetic_energy": {"C#1": 0.82, "Al#3": 0.12}, "moves_for_a_longest_of_1": {"C#1": "-0.57 -0.57 0.60", "Al#2": "-0.02 0.06 -0.06", "Al#3": "0.14 0.15 -0.15", "Al#4": "0.07 0.07 0.00", "Al#5": "0.07 -0.01 -0.07"}, "changes_of_bonds_with_those_moves": {"C#1–Al#2": -0.34, "C#1–Al#3": 1.25, "C#1–Al#5": -0.44, "C#1–Al#4": -0.4}, "direction_of_C#1's_move": "1° from a ⟨111⟩ direction", "isotopes_in_r²SCAN": [{"change": "¹³C in place of ¹²C at C#1", "wavenumber_cm⁻¹": 587, "shift_cm⁻¹": -19.5}], "by_method_with_64_sites_and_one_k_point_cm⁻¹": {"r²SCAN": 609, "HSE06": 613, "PBEsol": 610, "RPBE": 613}, "methods'_range_as_%_of_their_mean": 0.7}, {"r²SCAN_wavenumber_cm⁻¹": 417, "degeneracy": 1, "lies": "3% above the host's phonon bands, but so near them that the longest longitudinal optical waves, which the cell lacks, may reach it", "motion": "It's mostly a motion of other atoms, with under a tenth of its kinetic energy on C#1.", "shares_of_its_kinetic_energy": {"Al#2": 0.21, "Al#5": 0.2, "Al#4": 0.2, "Al#3": 0.19}, "moves_for_a_longest_of_1": {"C#1": "0.13 -0.06 0.07", "Al#2": "0.67 -0.53 0.53", "Al#3": "0.43 0.59 -0.60", "Al#4": "-0.57 -0.51 -0.58", "Al#5": "-0.57 0.59 0.52", "Al#7": "0.04 -0.16 0.01", "As#8": "0.00 -0.06 -0.07", "Al#9": "0.13 0.00 -0.01", "Al#10": "-0.11 -0.06 0.15", "As#11": "0.00 0.07 0.06"}, "changes_of_bonds_with_those_moves": {"C#1–Al#2": 0.85, "C#1–Al#3": 0.94, "C#1–Al#5": 1.04, "C#1–Al#4": 1.04}}, {"r²SCAN_wavenumber_cm⁻¹": 317, "degeneracy": 1, "lies": "in the gap between the host's phonon bands, from 217 to 329 cm⁻¹", "motion": "It's mostly a motion of other atoms, with under a tenth of its kinetic energy on C#1.", "shares_of_its_kinetic_energy": {"Al#2": 0.29, "Al#7": 0.07, "Al#4": 0.06, "Al#5": 0.06}, "moves_for_a_longest_of_1": {"C#1": "-0.02 -0.10 -0.11", "Al#2": "-0.03 0.71 0.70", "Al#3": "0.09 0.11 0.19", "Al#4": "-0.35 0.03 -0.30", "Al#5": "0.37 -0.23 0.10", "Al#7": "-0.17 -0.45 -0.06", "Al#9": "-0.02 0.06 -0.03", "Al#10": "0.11 -0.01 -0.01"}, "changes_of_bonds_with_those_moves": {"C#1–Al#5": -0.18, "C#1–Al#4": 0.22}}, {"r²SCAN_wavenumber_cm⁻¹": 314, "degeneracy": 1, "lies": "in the gap between the host's phonon bands, from 217 to 329 cm⁻¹", "motion": "It's mostly a motion of other atoms, with under a tenth of its kinetic energy on C#1.", "shares_of_its_kinetic_energy": {"Al#4": 0.19, "Al#5": 0.14, "Al#2": 0.07, "As#11": 0.03, "As#8": 0.02}, "moves_for_a_longest_of_1": {"C#1": "0.19 -0.16 0.10", "Al#2": "0.59 -0.04 0.11", "Al#3": "-0.12 0.01 0.10", "Al#4": "-0.67 0.71 0.24", "Al#5": "-0.42 -0.27 -0.67", "Al#7": "-0.15 -0.04 -0.18", "As#8": "0.15 0.08 0.09", "Al#9": "0.01 -0.18 0.17", "Al#10": "-0.13 -0.11 -0.21", "As#11": "0.15 -0.12 -0.10"}, "changes_of_bonds_with_those_moves": {"C#1–Al#2": 0.2, "C#1–Al#5": -0.16}}, {"r²SCAN_wavenumber_cm⁻¹": 312, "degeneracy": 1, "lies": "in the gap between the host's phonon bands, from 217 to 329 cm⁻¹", "motion": "It's mostly a motion of other atoms, with under a tenth of its kinetic energy on C#1.", "shares_of_its_kinetic_energy": {"Al#3": 0.19, "Al#5": 0.18, "Al#4": 0.14, "Al#2": 0.05}, "moves_for_a_longest_of_1": {"C#1": "0.12 0.27 -0.24", "Al#2": "-0.52 0.04 0.02", "Al#3": "0.83 -0.03 -0.56", "Al#4": "-0.46 0.04 0.71", "Al#5": "-0.18 -0.81 0.49", "Al#7": "0.03 -0.05 0.07", "As#8": "0.05 0.05 -0.02", "Al#9": "-0.11 0.11 -0.14", "Al#10": "0.07 0.00 0.09", "As#11": "0.12 -0.08 -0.12"}, "changes_of_bonds_with_those_moves": {"C#1–Al#2": -0.14, "C#1–Al#3": 0.42}}, {"r²SCAN_wavenumber_cm⁻¹": 309, "degeneracy": 1, "lies": "in the gap between the host's phonon bands, from 217 to 329 cm⁻¹", "motion": "It's mostly a motion of other atoms, with under a tenth of its kinetic energy on C#1.", "shares_of_its_kinetic_energy": {"Al#3": 0.29, "Al#4": 0.16, "Al#10": 0.08, "Al#5": 0.04, "Al#2": 0.03, "Al#9": 0.02}, "moves_for_a_longest_of_1": {"C#1": "-0.06 -0.08 0.21", "Al#2": "0.16 0.15 0.25", "Al#3": "0.17 -0.95 -0.25", "Al#4": "0.19 0.51 -0.50", "Al#5": "-0.36 0.07 0.06", "Te#6": "-0.05 -0.02 0.01", "Al#7": "-0.01 -0.16 -0.03", "Al#9": "-0.19 0.13 -0.18", "Al#10": "0.27 0.33 0.31"}, "changes_of_bonds_with_those_moves": {"C#1–Al#3": -0.11, "C#1–Al#5": 0.17}}, {"r²SCAN_wavenumber_cm⁻¹": 290, "degeneracy": 1, "lies": "in the gap between the host's phonon bands, from 217 to 329 cm⁻¹", "motion": "It's mostly a motion of other atoms, with under a tenth of its kinetic energy on C#1.", "shares_of_its_kinetic_energy": {"Al#4": 0.26, "Al#5": 0.23, "Al#3": 0.1, "Al#2": 0.09, "Al#10": 0.03}, "moves_for_a_longest_of_1": {"C#1": "-0.02 0.07 0.10", "Al#2": "0.01 0.43 0.42", "Al#3": "-0.01 -0.46 -0.42", "Al#4": "-0.05 -0.59 0.81", "Al#5": "0.00 0.78 -0.56", "Te#6": "-0.01 0.05 0.05", "Al#10": "-0.17 -0.16 -0.20", "As#11": "0.04 -0.03 -0.03"}}, {"r²SCAN_wavenumber_cm⁻¹": 272, "degeneracy": 1, "lies": "in the gap between the host's phonon bands, from 217 to 329 cm⁻¹", "motion": "It's mostly a motion of other atoms, with under a tenth of its kinetic energy on C#1.", "shares_of_its_kinetic_energy": {"Al#2": 0.22, "Al#4": 0.14, "Al#5": 0.13, "Al#3": 0.11, "Al#9": 0.08, "C#1": 0.04}, "moves_for_a_longest_of_1": {"C#1": "0.14 0.52 -0.34", "Al#2": "-0.93 -0.23 0.29", "Al#3": "0.59 0.28 -0.27", "Al#4": "0.12 0.69 -0.37", "Al#5": "0.10 0.56 -0.49", "Te#6": "0.02 0.06 -0.06", "Al#7": "0.01 -0.07 -0.02", "Al#9": "0.32 -0.34 0.35", "Al#10": "-0.07 -0.07 -0.06", "As#11": "0.02 -0.04 -0.07"}, "isotopes_in_r²SCAN": [{"change": "¹³C in place of ¹²C at C#1", "wavenumber_cm⁻¹": 272, "shift_cm⁻¹": -0.5}]}, {"r²SCAN_wavenumber_cm⁻¹": 261, "degeneracy": 1, "lies": "in the gap between the host's phonon bands, from 217 to 329 cm⁻¹", "motion": "It's mostly a motion of other atoms, with under a tenth of its kinetic energy on C#1.", "shares_of_its_kinetic_energy": {"Al#5": 0.23, "Al#4": 0.2, "C#1": 0.1, "As#11": 0.08, "As#8": 0.07, "Al#3": 0.07, "Al#2": 0.03}, "moves_for_a_longest_of_1": {"C#1": "-0.06 0.66 0.73", "Al#2": "0.11 0.31 0.16", "Al#3": "-0.10 0.34 0.41", "Al#4": "0.29 0.66 0.57", "Al#5": "-0.38 0.51 0.77", "Al#7": "-0.07 -0.04 -0.01", "As#8": "-0.12 -0.23 -0.23", "Al#9": "-0.02 0.06 0.01", "As#11": "0.12 -0.24 -0.22"}, "changes_of_bonds_with_those_moves": {"C#1–Al#5": 0.13, "C#1–Al#4": -0.11}, "isotopes_in_r²SCAN": [{"change": "¹³C in place of ¹²C at C#1", "wavenumber_cm⁻¹": 260, "shift_cm⁻¹": -1.1}]}, {"r²SCAN_wavenumber_cm⁻¹": 259, "degeneracy": 1, "lies": "in the gap between the host's phonon bands, from 217 to 329 cm⁻¹", "motion": "It's mostly a motion of other atoms, with under a tenth of its kinetic energy on C#1.", "shares_of_its_kinetic_energy": {"Al#2": 0.16, "Al#4": 0.14, "Al#5": 0.13, "C#1": 0.1, "Al#3": 0.09}, "moves_for_a_longest_of_1": {"C#1": "-0.98 0.09 -0.16", "Al#2": "-0.72 0.31 -0.34", "Al#3": "-0.61 -0.08 0.09", "Al#4": "-0.73 -0.21 -0.26", "Al#5": "-0.73 0.17 0.13", "Al#7": "0.06 -0.08 0.10", "As#8": "0.01 0.04 0.04", "Al#9": "0.18 -0.13 0.12", "Al#10": "0.08 0.07 0.06"}, "isotopes_in_r²SCAN": [{"change": "¹³C in place of ¹²C at C#1", "wavenumber_cm⁻¹": 258, "shift_cm⁻¹": -1.1}]}, {"r²SCAN_wavenumber_cm⁻¹": 238, "degeneracy": 1, "lies": "in the gap between the host's phonon bands, from 217 to 329 cm⁻¹", "motion": "It's mostly a motion of other atoms, with under a tenth of its kinetic energy on C#1.", "shares_of_its_kinetic_energy": {"Al#2": 0.53, "Al#3": 0.08, "Te#6": 0.06, "C#1": 0.05}, "moves_for_a_longest_of_1": {"C#1": "-0.02 -0.33 0.34", "Al#2": "-0.38 -0.65 0.66", "Al#3": "-0.10 -0.26 0.28", "Al#4": "-0.01 -0.07 0.10", "Al#5": "-0.03 -0.10 0.09", "Te#6": "0.07 0.10 -0.10", "Al#7": "-0.04 0.06 -0.01", "Al#9": "0.08 -0.09 0.09", "Al#10": "-0.06 -0.05 -0.07"}, "changes_of_bonds_with_those_moves": {"C#1–Al#2": 0.12}, "isotopes_in_r²SCAN": [{"change": "¹³C in place of ¹²C at C#1", "wavenumber_cm⁻¹": 237, "shift_cm⁻¹": -0.5}]}], "light_atoms_in_r²SCAN": [{"atom": "C#1", "neighbours_Å": {"Al#2": 1.996, "Al#3": 2.03, "Al#5": 2.03, "Al#4": 2.03}, "principal_axes": [{"axis": "-0.85 0.37 -0.37", "force_constant_eV/Å²": 15.6, "own_wavenumber_cm⁻¹": 595, "quartiles_cm⁻¹": [650, 650, 650]}, {"axis": "0.00 0.71 0.71", "force_constant_eV/Å²": 14.1, "own_wavenumber_cm⁻¹": 566, "quartiles_cm⁻¹": [610, 610, 610]}, {"axis": "0.53 0.60 -0.60", "force_constant_eV/Å²": 13.8, "own_wavenumber_cm⁻¹": 560, "quartiles_cm⁻¹": [610, 610, 610]}]}], "bonds_by_method_with_64_sites_and_one_k_point_Å": {"mean from C#1 to Al#2, Al#3, Al#5 and Al#4": {"r²SCAN": 2.022, "HSE06": 2.019, "PBEsol": 2.016, "RPBE": 2.016}}, "host_crystal": {"primitive_cell_Å": ["2.8394 -2.8394 0.0000", "-2.8394 0.0000 -2.8393", "2.8394 2.8394 0.0000"], "supercell_matrices": {"64 sites": [[-2, -4, -2], [-2, 0, 2], [-2, 0, -2]]}}, "run_times": ["r²SCAN relaxation, force constants and local modes, in VASP, in the small cell, on a 2×2×2 k-mesh (64 atoms): 5,962 s on 32 vCPUs (AMD EPYC).", "r²SCAN relaxation and displacements, in VASP, in the small cell (64 atoms): 2,944 s on 16 vCPUs (AMD EPYC).", "HSE06 relaxation and displacements, in VASP, in the small cell (64 atoms): 422 s on 32 vCPUs (AMD EPYC).", "PBEsol relaxation and displacements, in VASP, in the small cell (64 atoms): 134 s on 16 vCPUs (AMD EPYC).", "RPBE relaxation and displacements, in VASP, in the small cell (64 atoms): 322 s on 16 vCPUs (AMD EPYC).", "r²SCAN single point at another spin, in VASP, in the small cell (64 atoms): 114 s on 16 vCPUs (AMD EPYC)."]}